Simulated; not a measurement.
{"series": "Pairs of Al on a site of In with a defect on a site of In in bixbyite In2O3, at the charge +1", "what_changes": "the partner", "about": "These values are gathered from the members' own records, and the series may have further members that aren't given here. A pair of members is compared in the methods that have both. The methods disagree on it if two put it in opposite orders, each by more than any stated margin, and it's otherwise too close to tell if one is within that margin. Signs are counted likewise. A percentage is null where the mean size is within the margin. Agreement between methods doesn't show that they're right.", "quantities": [{"quantity": "the relaxation volume with the Fermi level tied to the conduction band's edge, in Å³", "methods_and_checks": ["Plane-wave PAW DFT, from supercells' stresses, with each method on its own lattice. Against measurements, and as a share of their mean size, HSE06 missed the volumes of 12 dopants in Si, Ge, GaAs and diamond by 20% on average, the pressure shifts of 16 levels in Si, Ge, GaAs and InP by 19%, and the traceless dipoles of 6 defects in Si and diamond by 26%, with every clear sign right. Most of those levels' shifts are largely the band's own. No other host was checked, and so no oxide or nitride."], "members": [{"member": "Mo on a site of In", "HSE06": -9.6, "DD-r²SCAN": -9.1, "r²SCAN": -9.9}, {"member": "Si on a site of In", "HSE06": -12.0, "DD-r²SCAN": -12.0, "r²SCAN": -12.9}], "agreement": {"margin": 0.7, "all methods": {"on_each_member's_sign": {"agree": 2, "disagree": 0}, "on_each_pair's_order": {"agree": 1, "disagree": 0}}, "DD-r²SCAN against HSE06": {"on_each_member's_sign": {"agree": 2, "disagree": 0}, "on_each_pair's_order": {"agree": 1, "disagree": 0}, "mean_difference": 0.25, "mean_absolute_difference_as_percent_of_the_mean_size": 2.3, "mean_absolute_difference_in_changes_between_members_as_percent_of_their_mean_size": 20.8}, "r²SCAN against HSE06": {"on_each_member's_sign": {"agree": 2, "disagree": 0}, "on_each_pair's_order": {"agree": 1, "disagree": 0}, "mean_difference": -0.6, "mean_absolute_difference_as_percent_of_the_mean_size": 5.6, "mean_absolute_difference_in_changes_between_members_as_percent_of_their_mean_size": 25.0}}}]}